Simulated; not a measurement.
{"formula": "Bi2CrO6", "space_group": "Aea2", "property": "band gap", "method": {"name": "HSE06, without phonons or spin–orbit coupling, but for the values that name the coupling", "program": "dft", "known_error": "We have no test on chromates, and in our tests on 35 oxides of other early transition metals with wide gaps, HSE06 lay 1.0 eV above the measured edge of absorption on average."}, "notes": ["The chromate ion also absorbs light below this gap, by an excitation within the ion, so the gap is no edge of absorption.", "HSE06's band edges were sought on its k-mesh, at points where the ground state's bands lie at or near their edges, and where its own levels pointed to a narrower gap. So a place that symmetry doesn't fix is usually taken from those bands, and is only rough.", "The change that spin–orbit coupling makes to the gap is from HSE06 made self-consistent with it.", "Coordinates of k are in the reciprocal axes of the conventional cell."], "values": {"band_gap_eV": 2.58, "gap_type": "indirect", "valence_top_at": "Γ", "conduction_bottom_at": "near k = (0, 0, 0.55)", "least_direct_gap_eV": 2.72, "least_direct_gap_at": "near k = (0, 1, 0.41)", "band_gap_with_spin_orbit_eV": 2.48, "least_direct_gap_with_spin_orbit_eV": 2.63}, "measured": ["Measured on Bi2CrO6 (phase not stated): band gap 2.05 eV."], "structure": {"cell": {"a": 5.766, "b": 15.079, "c": 5.73}, "sites": [["Bi", "8b", 0.0161, 0.1693, 0], ["Cr", "4a", 0, 0, 0.5092], ["O", "8b", 0.1426, 0.0769, 0.6622], ["O", "8b", 0.1708, 0.4399, 0.8475], ["O", "8b", 0.2296, 0.248, 0.2776]], "relaxed_in": "r²SCAN", "starting_structure": "a guess, made by putting other elements into another crystal's structure, and relaxing or resizing it with learned potentials"}, "ground_state": {"method": "r²SCAN", "program": "dft", "energy_above_hull_meV_per_atom": 24, "band_gap_eV": 1.84, "band_gap_with_spin_orbit_eV": 1.76, "magnetic_order": "none"}, "run_times": {"this_property": ["HSE06 single point with band energies, 2 runs (18 atoms): 23 s (3×3×3 k-mesh, bands at 2 k-points) and 54 s (36 k-points, bands at 7 k-points) on 16 vCPUs (AMD EPYC).", "HSE06+SOC single point with band energies (18 atoms, 3×3×3 k-mesh, bands at 2 k-points): 2.0 min on 32 vCPUs (AMD EPYC).", "Together these used 86 vCPU-minutes."]}}